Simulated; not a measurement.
{"material": "Cmcm BaPd(010) on I4/mmm Bi₂O₂Se(101)", "family": "metals on semiconductors and insulators", "design": {"substrate": "Bi2O2Se", "film": "BaPd", "fit": 1}, "method": "One abrupt interface between two stoichiometric slabs in vacuum, at 0 K, with the film strained to the substrate. Indices are on the axes of each space group's standard setting. Each crystal was relaxed beforehand in r²SCAN+rVV10 in VASP. The learned potential PET-MAD ranked its faces and endings, and with D3 chose the arrangement, and but for magnetic metals and some other magnets set the film's thinning and inner displacements and each slab's far face, which DFT holds as they are. r²SCAN+rVV10 in our DFT code (PAW, 480 eV, dipole correction) relaxed up to 6 Å on each side of the interface, and the same atoms of each slab alone, for up to three pairs of endings. The values are those of the pair with the highest work of separation less the cost of its two cuts, which is the potential's less what the bare slabs gain in DFT. Band edges are those of the unstrained bulk crystals in HSE06, plus any spin–orbit shift, lined up by the atoms' potentials in each slab's middle, and followed to the interface along any field there. The spin–orbit shifts of Bi₂O₂Se are HSE06's own, on that build. They're how far the whole zone's edges move, against the mean potential, when the coupling is turned on.", "check_against_measurements": {"summary": "The barriers were compared with published measurements on 249 pairs, whatever face was measured and with a pair's two barriers related by its measured gap, and were 0.45 eV off for electrons and 0.53 for holes (root mean square), with the largest misses on wide gaps. Their differences between two substrates under one metal beat predicting none, though for electrons only narrowly without the gaps of over 5 eV, but those between two metals on one substrate didn't: they were 0.44 eV off against 0.38, though 70% of those measured at 0.2 eV or more had the right sign. The works were compared with those of 62 pairs, mostly from liquid drops on ceramics or glass and then raised by 28% (the median by which the solid metals' calculated surface energies exceed their liquids' measured surface tensions), and were 0.76 J/m² too high on average, most of all on nitrides, SiC and diamond, and their differences were worse than predicting none (1.04 against 0.54 J/m²). The dipole is unchecked. Where two metals' barriers were calculated to differ by 0.65 eV or more, the measured difference was typically a third of that, so a ranking of metals is the calculation's, and may not hold in real contacts. The 25 electron barriers that were calculated at 0.6 eV or less, with 1.5 eV or more for holes, were 0.5 eV too low on average. About a fifth of the library was added after this comparison: most of its magnets, ordered alloys and semimetals, every crystal of over 24 atoms, and those with Pr, Nd or a noble gas. Eleven electron barriers with those metals, seven of them Cr's, were then 0.77 eV off, or 0.43 without Cr on BN, which was 2.2 eV too low. Three more were stopped unfinished.", "properties": {"electron barrier": {"bar": "missed, with an error in a change of substrate of 0.63 eV, against a bar of 0.40 and 1.31 for predicting no change", "least_change_taken_as_resolved": "0.65 eV"}, "hole barrier": {"bar": "missed, with an error in a change of substrate of 0.80 eV, against a bar of 0.40 and 1.71 for predicting no change", "least_change_taken_as_resolved": "0.8 eV"}}, "failed": {"a barrier's change between two metals on one substrate": "an error of 0.44 eV, against a bar of 0.40 and 0.38 for predicting no change", "work of separation": "an error in a change of 1.04 J/m², against a bar of 0.45 and 0.54 for predicting no change"}}, "known_limit": "Against measurements of liquid metals on crystals with a gap, this method's works of separation did worse than predicting no change. They are those of ideal, clean faces, and can be many times the measured ones, above all on diamond, SiC and nitrides. Our DFT code often warns that a k-mesh, which is shifted off Γ, lacks the crystal's symmetry. For 107 bulk crystals with that warning, the HSE06 gaps were within 0.1 eV of VASP's. Its effect on the slabs is untested.", "warnings": ["Nothing tests how far the two crystals would react in time, or whether this interface could be grown. Other faces, endings or oxygen contents can give very different values."], "caution": "Some of these results are doubtful; see the notes after them.", "substrate": {"formula": "Bi2O2Se", "space_group": "I4/mmm", "lattice_lengths_A": [3.884, 3.884, 12.224], "face": "(101)", "cells_in_the_ending": 1, "outer_planes_before_relaxing": "Bi, O at 0.4 Å, Se at 1.3 Å, O at 2.2 Å", "on_the_relaxed_bare_face": "each element's outermost atom lies at a depth of 0.0 Å for Bi, 0.2 Å for O and 1.1 Å for Se", "hse06_gap_eV": 0.86, "r2scan_rvv10_gap_without_spin_orbit_coupling_eV": 0.85, "spin_orbit_coupling_included": true, "bare_ionisation_energy_eV": 4.83, "bare_electron_affinity_eV": 3.97}, "film": {"formula": "BaPd", "space_group": "Cmcm", "lattice_lengths_A": [4.395, 11.812, 4.611], "face": "(010)", "cells_in_the_ending": 1, "outer_planes_before_relaxing": "Ba, Pd at 0.8 Å, Pd at 2.5 Å", "on_the_relaxed_bare_face": "each element's outermost atom lies at a depth of 0.0 Å for Ba and 1.0 Å for Pd", "note": "The lattice lengths are the unstrained crystal's, and the bare levels the strained film's.", "bare_work_function_eV": 2.15}, "fit": "6 cells of BaPd(010) on 5 of Bi₂O₂Se(101), with [100] along [1-3-1], in 124.6 Å² and 198 atoms; the film is strained by +3.9% and −1.4% in the plane and −1.8% along its normal", "values": {"electron_barrier_eV": null, "hole_barrier_eV": null, "work_of_separation_J_per_m2": 1.23, "shortest_distance_across_A": 2.5, "interface_dipole_eV": null}, "standard_errors": {"electron_barrier_eV": null, "hole_barrier_eV": null, "interface_dipole_eV": null}, "definitions": {"electron_barrier_eV": "The substrate's conduction edge less the Fermi level.", "hole_barrier_eV": "The Fermi level less the substrate's valence edge.", "work_of_separation_J_per_m2": "The energy to part the interface into two relaxed slabs, with the film still strained.", "shortest_distance_across_A": "The shortest distance between an atom of the substrate and one of the film.", "interface_dipole_eV": "How far joining raises the film's levels against the substrate's, from where a common vacuum level puts them.", "standard_errors": "Rough allowances for tied endings, a field in a slab, charge in r²SCAN's bands or a semimetal's gap on the k-mesh. They aren't statistical, and leave out the method's own error."}, "search": ["the learned potential PET-MAD, with D3's dispersion, relaxed 32 placings, and has a work of separation of 1.33 J/m² for this one", "Bi₂O₂Se ends, before relaxing and in one cell of its face, in Bi, O at 0.4 Å, Se at 1.3 Å, O at 2.2 Å", "BaPd ends, before relaxing and in one cell of its face, in Ba, Pd at 0.8 Å, Pd at 2.5 Å"], "other_endings": [], "bonding": "shortest distance across 2.50 Å (Ba–O, the film's atom first); contacts within 1.17 times their covalent radii and 0.7 Å of both atoms' shortest: Ba–O 6.4 per nm² at 2.50–3.06 Å, Pd–Bi 4.8 per nm² at 2.65–3.20 Å, Ba–Bi 3.2 per nm² at 3.26–3.57 Å", "structure": {"cell_A": [[-5.827, -6.413, 0.0], [7.769, -12.826, 0.0], [0.0, 0.0, 46.08]], "symbols": "Bi O Se O Bi Bi O Se O Bi Bi O Se O Bi Bi O Se O Bi Bi O Se O Bi Bi O Se O Bi Bi O Se O Bi Bi O Se O Bi Bi O Se O Bi Bi O Se O Bi Bi O Se O Bi Bi O Se O Bi Bi O Se O Bi Bi O Se O Bi Bi O Se O Bi Bi O Se O Bi Bi O Se O Bi Bi O Se O Bi Bi O Se O Bi Bi O Se O Bi Bi O Se O Bi Bi O Se O Bi Bi O Se O Bi Bi O Se O Bi Bi O Se O Bi Bi O Se O Bi Bi O Se O Bi Bi O Se O Bi Bi O Se O Bi Bi O Se O Bi Ba Pd Pd Ba Ba Pd Pd Ba Ba Pd Pd Ba Ba Pd Pd Ba Ba Pd Pd Ba Ba Pd Pd Ba Ba Pd Pd Ba Ba Pd Pd Ba Ba Pd Pd Ba Ba Pd Pd Ba Ba Pd Pd Ba Ba Pd Pd Ba", "substrate_atoms": 150, "positions_from_the_learned_potential_A": [[-0.02, -11.47, 7.11], [1.94, -10.23, 7.29], [0.01, -6.99, 8.21], [-0.0, -10.59, 9.09], [1.94, -9.4, 9.3], [-0.0, -12.37, 10.69], [1.94, -11.07, 10.97], [-0.0, -8.12, 11.89], [-0.0, -11.62, 12.82], [1.94, -10.42, 13.2], [1.94, -7.0, 14.29], [1.94, -12.21, 14.67], [-0.0, -9.3, 15.59], [-0.0, -12.8, 16.52], [1.94, -11.6, 16.9], [1.94, -8.17, 17.99], [-0.0, -6.97, 18.37], [-0.0, -10.47, 19.3], [1.94, -7.56, 20.22], [1.94, -12.77, 20.6], [1.94, -9.35, 21.69], [-0.0, -8.15, 22.07], [-0.01, -11.66, 23.01], [1.94, -8.72, 23.95], [0.03, -7.52, 24.22], [2.02, -10.45, 25.6], [0.02, -9.24, 25.8], [-0.01, -12.79, 26.77], [1.87, -9.84, 27.73], [0.33, -8.28, 27.89], [-1.96, -5.06, 7.11], [-0.0, -3.82, 7.29], [5.83, -13.4, 8.21], [-1.94, -4.18, 9.09], [-0.0, -2.99, 9.3], [-1.94, -5.95, 10.69], [0.0, -4.66, 10.97], [5.83, -14.53, 11.89], [-1.94, -5.21, 12.82], [-0.0, -4.01, 13.2], [-0.0, -0.59, 14.29], [-0.0, -5.8, 14.67], [-1.94, -2.88, 15.59], [-1.94, -6.38, 16.52], [-0.0, -5.18, 16.9], [-0.0, -1.76, 17.99], [5.83, -13.39, 18.37], [-1.94, -4.06, 19.3], [-0.0, -1.15, 20.22], [-0.0, -6.36, 20.6], [-0.0, -2.94, 21.69], [5.83, -14.56, 22.07], [-1.97, -5.21, 23.11], [-0.01, -2.27, 23.91], [5.79, -13.75, 24.12], [-0.02, -4.05, 25.32], [-1.95, -2.76, 25.75], [-1.91, -6.31, 27.04], [0.05, -3.32, 27.54], [6.07, -14.55, 27.62], [3.87, -11.47, 7.11], [5.83, -10.23, 7.29], [3.89, -6.99, 8.21], [3.88, -10.59, 9.09], [-0.0, -15.81, 9.3], [3.88, -12.37, 10.69], [5.83, -11.07, 10.97], [3.88, -8.12, 11.89], [3.88, -11.62, 12.82], [5.83, -10.42, 13.2], [-0.0, -13.41, 14.29], [5.83, -12.21, 14.67], [3.88, -9.3, 15.59], [3.88, -12.8, 16.52], [5.83, -11.6, 16.9], [-0.0, -14.59, 17.99], [3.88, -6.97, 18.37], [3.88, -10.47, 19.3], [-0.0, -13.97, 20.22], [5.83, -12.77, 20.6], [-0.0, -15.76, 21.69], [3.88, -8.15, 22.07], [3.9, -11.67, 23.03], [-0.0, -15.12, 23.94], [3.91, -7.55, 24.31], [5.75, -10.39, 25.63], [3.89, -9.23, 25.85], [3.93, -12.74, 26.89], [0.17, -16.25, 27.71], [6.26, -11.52, 30.02], [1.93, -5.06, 7.11], [-1.94, -10.23, 7.29], [-3.88, -6.99, 8.21], [1.94, -4.18, 9.09], [-1.94, -9.4, 9.3], [1.94, -5.95, 10.69], [-1.94, -11.07, 10.97], [-3.88, -8.12, 11.89], [1.94, -5.21, 12.82], [-1.94, -10.42, 13.2], [-1.94, -7.0, 14.29], [-1.94, -12.21, 14.67], [-3.88, -9.3, 15.59], [1.94, -6.38, 16.52], [-1.94, -11.6, 16.9], [-1.94, -8.17, 17.99], [-3.88, -6.97, 18.37], [1.94, -4.06, 19.3], [-1.94, -7.56, 20.22], [-1.94, -12.77, 20.6], [-1.94, -9.35, 21.69], [-3.88, -8.15, 22.07], [1.91, -5.21, 23.06], [-1.91, -8.7, 23.94], [-3.86, -7.44, 24.16], [-1.84, -10.44, 25.62], [-3.88, -9.27, 25.65], [1.94, -6.37, 26.93], [-2.16, -9.76, 27.74], [-3.95, -8.46, 27.62], [1.93, -17.88, 7.11], [3.88, -16.65, 7.29], [1.95, -13.4, 8.21], [1.94, -17.01, 9.09], [3.88, -15.81, 9.3], [1.94, -18.78, 10.69], [-3.88, -4.66, 10.97], [1.94, -14.53, 11.89], [1.94, -18.03, 12.82], [3.88, -16.83, 13.2], [3.88, -13.41, 14.29], [-3.88, -5.8, 14.67], [1.94, -15.71, 15.59], [1.94, -19.21, 16.52], [-3.88, -5.18, 16.9], [3.88, -14.59, 17.99], [1.94, -13.39, 18.37], [1.94, -16.89, 19.3], [3.88, -13.97, 20.22], [-3.88, -6.36, 20.6], [3.88, -15.76, 21.69], [1.94, -14.56, 22.07], [1.97, -18.1, 23.01], [3.88, -15.08, 23.93], [1.88, -13.83, 24.23], [3.89, -16.67, 25.5], [1.94, -15.59, 25.79], [-5.79, -6.41, 26.53], [3.81, -16.05, 27.79], [1.85, -14.88, 27.92], [-2.03, -11.57, 38.97], [0.56, -5.16, 37.97], [2.34, -6.76, 36.56], [2.02, -3.56, 35.71], [2.36, -6.85, 33.08], [1.94, -3.64, 32.27], [-1.92, -11.78, 31.14], [-2.09, -8.79, 30.25], [0.24, -1.95, 38.97], [4.77, -14.78, 37.97], [-1.22, -3.56, 36.56], [6.22, -13.18, 35.71], [-1.02, -3.39, 33.32], [6.29, -13.04, 32.41], [0.28, -1.8, 30.9], [-4.15, -5.35, 29.16], [0.88, -8.37, 38.97], [-2.35, -8.37, 37.97], [-0.57, -9.97, 36.56], [-0.9, -6.77, 35.71], [-0.58, -10.11, 33.28], [-0.68, -6.85, 32.43], [0.86, -8.38, 30.71], [0.38, -5.0, 29.56], [-2.68, -5.16, 38.97], [1.85, -17.99, 37.97], [-4.13, -6.76, 36.56], [3.31, -16.39, 35.71], [-4.13, -6.78, 33.18], [3.19, -16.46, 32.48], [-2.4, -5.04, 31.49], [4.5, -14.63, 30.43], [1.53, -14.78, 38.97], [4.12, -8.37, 37.97], [5.9, -9.97, 36.56], [-0.25, -13.18, 35.71], [5.77, -9.94, 33.21], [-0.03, -13.39, 32.15], [1.39, -15.28, 30.73], [1.26, -11.62, 29.54], [4.45, -11.57, 38.97], [1.21, -11.58, 37.97], [2.99, -13.18, 36.56], [2.66, -9.97, 35.71], [2.8, -13.22, 33.29], [2.22, -9.87, 32.52], [3.95, -11.32, 31.25], [3.97, -8.49, 28.61]], "relaxed_positions_A": [[-0.02, -11.47, 7.11], [1.94, -10.23, 7.29], [0.01, -6.99, 8.21], [-0.0, -10.59, 9.09], [1.94, -9.4, 9.3], [-0.0, -12.37, 10.69], [1.94, -11.07, 10.97], [0.0, -8.12, 11.89], [0.0, -11.62, 12.82], [1.94, -10.42, 13.2], [1.94, -7.0, 14.29], [1.94, -12.21, 14.67], [0.0, -9.3, 15.59], [0.0, -12.8, 16.52], [1.94, -11.6, 16.9], [1.94, -8.17, 17.99], [0.0, -6.97, 18.37], [0.0, -10.47, 19.3], [1.94, -7.56, 20.22], [1.94, -12.77, 20.6], [1.94, -9.35, 21.69], [0.0, -8.15, 22.07], [0.0, -11.68, 22.94], [1.96, -8.73, 23.92], [0.02, -7.58, 24.25], [2.02, -10.46, 25.61], [0.04, -9.34, 25.69], [-0.02, -12.78, 26.73], [1.88, -9.83, 27.71], [0.36, -8.25, 27.95], [-1.96, -5.06, 7.11], [-0.0, -3.82, 7.29], [5.83, -13.4, 8.21], [-1.94, -4.18, 9.09], [-0.0, -2.99, 9.3], [-1.94, -5.95, 10.69], [0.0, -4.66, 10.97], [5.83, -14.53, 11.89], [-1.94, -5.21, 12.82], [0.0, -4.01, 13.2], [0.0, -0.59, 14.29], [0.0, -5.8, 14.67], [-1.94, -2.88, 15.59], [-1.94, -6.38, 16.52], [0.0, -5.18, 16.9], [0.0, -1.76, 17.99], [5.83, -13.39, 18.37], [-1.94, -4.06, 19.3], [0.0, -1.15, 20.22], [0.0, -6.36, 20.6], [0.0, -2.94, 21.69], [5.83, -14.56, 22.07], [-1.96, -5.21, 23.03], [-0.01, -2.29, 23.89], [5.8, -13.79, 24.14], [-0.0, -4.06, 25.34], [-1.93, -2.77, 25.78], [-1.95, -6.28, 26.93], [0.07, -3.33, 27.53], [6.16, -14.59, 27.69], [3.87, -11.47, 7.11], [5.83, -10.23, 7.29], [3.89, -6.99, 8.21], [3.88, -10.59, 9.09], [-0.0, -15.81, 9.3], [3.88, -12.37, 10.69], [5.83, -11.07, 10.97], [3.88, -8.12, 11.89], [3.88, -11.62, 12.82], [5.83, -10.42, 13.2], [0.0, -13.41, 14.29], [5.83, -12.21, 14.67], [3.88, -9.3, 15.59], [3.88, -12.8, 16.52], [5.83, -11.6, 16.9], [0.0, -14.59, 17.99], [3.88, -6.97, 18.37], [3.88, -10.47, 19.3], [0.0, -13.97, 20.22], [5.83, -12.77, 20.6], [0.0, -15.76, 21.69], [3.88, -8.15, 22.07], [3.91, -11.69, 22.96], [-0.01, -15.1, 23.91], [3.9, -7.55, 24.31], [5.75, -10.42, 25.64], [3.9, -9.25, 25.82], [3.98, -12.72, 26.93], [0.18, -16.24, 27.68], [6.32, -11.67, 30.17], [1.93, -5.06, 7.11], [-1.94, -10.23, 7.29], [-3.88, -6.99, 8.21], [1.94, -4.18, 9.09], [-1.94, -9.4, 9.3], [1.94, -5.95, 10.69], [-1.94, -11.07, 10.97], [-3.88, -8.12, 11.89], [1.94, -5.21, 12.82], [-1.94, -10.42, 13.2], [-1.94, -7.0, 14.29], [-1.94, -12.21, 14.67], [-3.88, -9.3, 15.59], [1.94, -6.38, 16.52], [-1.94, -11.6, 16.9], [-1.94, -8.17, 17.99], [-3.88, -6.97, 18.37], [1.94, -4.06, 19.3], [-1.94, -7.56, 20.22], [-1.94, -12.77, 20.6], [-1.94, -9.35, 21.69], [-3.88, -8.15, 22.07], [1.9, -5.2, 23.0], [-1.92, -8.7, 23.9], [-3.83, -7.45, 24.16], [-1.8, -10.51, 25.67], [-3.87, -9.29, 25.64], [1.96, -6.35, 26.88], [-2.1, -9.76, 27.73], [-3.89, -8.49, 27.59], [1.93, -17.88, 7.11], [3.88, -16.65, 7.29], [1.95, -13.4, 8.21], [1.94, -17.01, 9.09], [3.88, -15.81, 9.3], [1.94, -18.78, 10.69], [-3.88, -4.66, 10.97], [1.94, -14.53, 11.89], [1.94, -18.03, 12.82], [3.88, -16.83, 13.2], [3.88, -13.41, 14.29], [-3.88, -5.8, 14.67], [1.94, -15.71, 15.59], [1.94, -19.21, 16.52], [-3.88, -5.18, 16.9], [3.88, -14.59, 17.99], [1.94, -13.39, 18.37], [1.94, -16.89, 19.3], [3.88, -13.97, 20.22], [-3.88, -6.36, 20.6], [3.88, -15.76, 21.69], [1.94, -14.56, 22.07], [1.97, -18.11, 22.96], [3.89, -15.09, 23.92], [1.87, -13.85, 24.23], [3.9, -16.67, 25.55], [1.95, -15.59, 25.76], [-5.77, -6.44, 26.52], [3.75, -16.07, 27.78], [1.82, -14.88, 27.92], [-2.1, -11.51, 39.12], [0.49, -5.1, 38.12], [2.27, -6.7, 36.71], [1.94, -3.5, 35.86], [2.32, -6.78, 33.16], [1.82, -3.43, 32.22], [-2.03, -11.6, 31.23], [-2.1, -8.58, 30.32], [0.17, -1.89, 39.12], [4.7, -14.72, 38.12], [-1.29, -3.5, 36.71], [6.15, -13.12, 35.86], [-1.12, -3.35, 33.38], [6.03, -13.02, 32.63], [0.08, -1.57, 30.89], [-4.13, -5.35, 29.12], [0.81, -8.31, 39.12], [-2.42, -8.31, 38.12], [-0.64, -9.91, 36.71], [-0.97, -6.71, 35.86], [-0.58, -10.05, 33.35], [-0.72, -6.83, 32.53], [0.89, -8.28, 30.68], [0.45, -4.93, 29.62], [-2.75, -5.1, 39.12], [1.78, -17.93, 38.12], [-4.2, -6.7, 36.71], [3.24, -16.33, 35.86], [-4.24, -6.66, 33.25], [3.22, -16.41, 32.56], [-2.39, -5.04, 31.45], [4.36, -14.63, 30.41], [1.46, -14.72, 39.12], [4.05, -8.31, 38.12], [5.83, -9.91, 36.71], [-0.32, -13.12, 35.86], [5.69, -9.83, 33.28], [-0.13, -13.36, 31.99], [1.34, -15.35, 30.74], [1.18, -11.52, 29.55], [4.38, -11.51, 39.12], [1.14, -11.52, 38.12], [2.92, -13.12, 36.71], [2.59, -9.91, 35.86], [2.72, -13.16, 33.35], [2.24, -9.78, 32.49], [3.96, -11.31, 31.31], [3.98, -8.52, 28.64]], "largest_force_eV_per_A": 0.079}, "notes_on_the_results": {"warnings": ["The Fermi level has reached r²SCAN's own conduction band, whose carriers hold it back, so the barriers are less sure. The edges are read just behind the relaxed atoms.", "The joined cell has rearranged, moving an atom of Bi in Bi₂O₂Se by 4.4 Å and an atom of Ba in BaPd by 2.1 Å, and another search could end elsewhere.", "The crystals have begun to react or mix, and the values include that. These atoms have lost at least half of their shortest bonds to their own crystal, and are bonded to the other: 1 Bi of Bi₂O₂Se (from O to Pd).", "In the joined cell, through much of the slab of BaPd, some distances between neighbours have changed by about 0.4 Å beyond any strain, so it may no longer have the structure that is named.", "The comparison with measurements had no search of the whole zone, and took every spin–orbit shift from r²SCAN, so it doesn't test how the edges of Bi₂O₂Se are found here."], "why_null": "Values of electron_barrier_eV, hole_barrier_eV and interface_dipole_eV that aren't known to be sound are left out."}, "run_times": ["structure search with the learned potential PET-MAD and D3 (198 atoms): 597 s on 16 vCPUs (AMD EPYC).", "r²SCAN+rVV10 potentials and edges of a bulk crystal in our DFT code (5 atoms): 5 s on 16 vCPUs (AMD EPYC).", "HSE06 band edges of a bulk crystal in our DFT code (5 atoms): 6 s on 16 vCPUs (AMD EPYC).", "r²SCAN+rVV10 relaxation of a slab in our DFT code, 2 runs (150 to 198 atoms): 191 to 890 s each on 16 vCPUs (AMD EPYC).", "r²SCAN+rVV10 single point of a slab in our DFT code (198 atoms): 334 s on 60 vCPUs (Intel Xeon).", "r²SCAN+rVV10 single point of a slab in our DFT code (150 atoms): 354 s on 16 vCPUs (Intel Xeon).", "r²SCAN+rVV10 relaxation of a slab in our DFT code (48 atoms): 158 s on 16 vCPUs (AMD EPYC).", "r²SCAN+rVV10 single point of a slab in our DFT code (48 atoms): 101 s on 16 vCPUs (AMD EPYC).", "HSE06 band edges of Bi₂O₂Se, at listed points and over the zone, in our DFT code (5 atoms): 14 s on 16 vCPUs (AMD EPYC).", "HSE06 band edges of Bi₂O₂Se over the zone, without and with spin–orbit coupling, each started from r²SCAN, in our DFT code (5 atoms): 34 s on 16 vCPUs (Intel Xeon)."]}